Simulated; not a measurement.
{"formula": "Ir2(SO4)3", "space_group": "R-3", "property": "elastic stiffness", "method": {"name": "r²SCAN, from the stresses under strains of about 1% with the atoms relaxed, at 0 K", "program": "dft", "known_error": "In our tests of r²SCAN on semiconductors and insulators without moments, the bulk modulus was typically 6% from the measured one (167 crystals), and the shear modulus 4%, mostly too high (57)."}, "notes": ["The constants are the independent ones, in Voigt's notation, with x along a and y in the plane of a and b.", "The first three moduli are a polycrystal's, as Hill's means of Reuss's and Voigt's bounds, and they give the sound speeds and the Debye temperature. The hydrostatic bulk modulus is a single crystal's, in the limit of zero pressure. The minimum conductivity is Cahill's estimate of what vibrations alone would carry in the same solid fully disordered, at high temperature, and isn't the crystal's.", "An elastically stable crystal can still have unstable vibrations.", "The values leave out spin–orbit coupling.", "The remaining notes are on the crystal's structure and ground state.", "In our tests on compounds of Rh, Ir, Pd, Pt or Au with oxygen or a halogen, the gap in r²SCAN was typically 30 to 50% narrower than HSE06's, which may itself be too wide.", "With spin–orbit coupling a gap in r²SCAN is usually too narrow, so it needn't be nearer the real one than the gap without."], "structure": {"cell": {"a": 8.169, "c": 22.211}, "sites": [["Ir", "6c", 0, 0, 0.1433], ["Ir", "6c", 0, 0, 0.3466], ["S", "18f", 0.0029, 0.2944, 0.7493], ["O", "18f", 0.0011, 0.2145, 0.8086], ["O", "18f", 0.0539, 0.2174, 0.0869], ["O", "18f", 0.097, 0.5281, 0.0671], ["O", "18f", 0.0939, 0.525, 0.3693]], "relaxed_in": "r²SCAN", "starting_structure": "a guess, made by putting other elements into another crystal's structure, and relaxing or resizing it with learned potentials"}, "values": {"bulk_modulus_GPa": 78.6, "shear_modulus_GPa": 40.2, "young_modulus_GPa": 103, "poisson_ratio": 0.28, "elastically_stable": true, "elastic_constants_GPa": {"C11": 120, "C12": 48.3, "C13": 64.4, "C33": 113, "C44": 63.3, "C14": -10.3, "C15": 8.9}, "density_g_per_cm3": 5.22, "hydrostatic_bulk_modulus_GPa": 78.5, "bulk_modulus_bounds_GPa": [78.5, 78.7], "shear_modulus_bounds_GPa": [36.1, 44.3], "universal_anisotropy_index": 1.1, "bulk_over_shear_modulus": 1.96, "young_moduli_along_x_y_z_GPa": [78.1, 78.1, 63.9], "linear_compressibilities_along_x_y_z_per_TPa": [4.52, 4.52, 3.69], "longitudinal_sound_speed_km_per_s": 5.03, "transverse_sound_speed_km_per_s": 2.77, "mean_sound_speed_km_per_s": 3.09, "debye_temperature_K": 396, "minimum_lattice_thermal_conductivity_W_per_m_K": 1.1}, "ground_state": {"method": "r²SCAN", "program": "dft", "energy_above_hull_meV_per_atom": 0, "magnetic_order": "none"}, "run_times": {"this_property": ["r²SCAN relaxation in a fixed cell for the elastic constants, 5 runs (34 atoms, 4×4×4 k-mesh): from 14 s (2 steps) to 59 s (6 steps) on 16 vCPUs (AMD EPYC), summing to 3.4 min."]}}